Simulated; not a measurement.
{"formula": "MnNbTe5", "space_group": "P2_1/m", "property": "plasma frequency and Fermi velocity", "method": {"name": "r²SCAN+rVV10", "program": "The DFT code and BoltzTraP2 26.3.1", "known_error": "In our tests on 28 metals, its plasma frequencies missed the measured ones by 13% in the median and were mostly too high, most of all in the magnets Fe and FeSn, at 1.7 and 2.6 times the measured."}, "notes": ["BoltzTraP2 interpolated the bands from 1098 irreducible k-points. The sums over the Fermi surface are at 300 K, without spin–orbit coupling. The plasma frequency is Drude's, unscreened. All electrons are taken to have one mean free path λ, which isn't calculated. Correlations that make electrons heavier are left out.", "These are the figures of the magnetic order that is given, and can change much with that order.", "The remaining notes are on the crystal's structure and ground state.", "A non-collinear magnetic order, of which none was calculated, may be lower.", "r²SCAN+rVV10 can give a metal moments that are too large, or that the real one lacks, and can choose the wrong order."], "caution": "The crystal's structure or ground state is in some doubt; see the notes after the results.", "structure": {"cell": {"a": 9.959, "b": 3.767, "c": 11.434, "beta": 114.51}, "sites": [["Mn", "2e", 0.0702, 0.25, 0.3907], ["Nb", "2e", 0.7668, 0.25, 0.8757], ["Te", "2e", 0.0204, 0.25, 0.1294], ["Te", "2e", 0.1416, 0.25, 0.6541], ["Te", "2e", 0.3266, 0.25, 0.9813], ["Te", "2e", 0.4642, 0.25, 0.2503], ["Te", "2e", 0.7264, 0.25, 0.6009]], "relaxed_in": "r²SCAN+rVV10", "starting_structure": "a guess, made by putting other elements into another crystal's structure, and relaxing or resizing it with learned potentials"}, "values": {"plasma_frequency_eV": 1.56, "rms_fermi_velocity_1e5_m_per_s": 2.85, "resistivity_times_mean_free_path_1e-16_ohm_m2": 63.4, "lowest_plasma_frequency_eV": 1.1, "highest_plasma_frequency_eV": 2.01, "resistivity_times_mean_free_path_along_best_axis_1e-16_ohm_m2": 43.5, "resistivity_times_mean_free_path_along_worst_axis_1e-16_ohm_m2": 109, "spin_polarisation_of_current_percent": 21}, "ground_state": {"method": "r²SCAN+rVV10", "program": "dft", "energy_above_hull_meV_per_atom": 12, "magnetic_order": "ferromagnetic", "kind_of_order_is_decided_in_this_method": false}, "notes_on_the_results": {"notes": ["The plasma frequency is 2.01 eV along b, 1.42 at 2° from c and 1.10 at 2° from the normal to the bc plane, with a root mean square of 1.56.", "The resistivity times λ is 43.5 × 10⁻¹⁶ Ω m² along b, 66.1 at 3° from c and 109 at 3° from the normal to the bc plane, with a harmonic mean of 63.4.", "The mean plasma frequency is 1.21 eV for the majority spin and 0.98 eV for the minority spin, which add in squares. In these sums the two spins have 0.25 and 0.07 states per eV and atom, with root-mean-square velocities of 2.49 and 3.90 × 10⁵ m/s. With one relaxation time, the current's spin polarisation is 21%, in favour of the majority spin.", "The remaining notes are on the crystal's structure and ground state.", "The magnetic order is undecided, since the lowest states are too close to rank with confidence."]}, "run_times": {"this_property": ["r²SCAN+rVV10 single point with band energies, 9 runs (14 atoms, 280 k-points, spin-polarised): from 54 s (bands at 320 k-points) to 3.1 min (bands at 366 k-points) on 16 vCPUs, summing to 19 min.", "BoltzTraP2, band interpolation and Boltzmann transport, 4 runs (14 atoms, 14 bands): from 3 s (59 irreducible k-points) to 9 s (1,098 irreducible k-points) on 4 vCPUs (AMD EPYC), summing to 20 s.", "Together these used 5.2 vCPU-hours."]}}